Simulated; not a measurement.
{"formula": "NiPd3Sb12", "space_group": "R-3", "property": "plasma frequency and Fermi velocity", "method": {"name": "r²SCAN+rVV10", "program": "The DFT code and BoltzTraP2 26.3.1", "known_error": "In our tests on 28 metals, its plasma frequencies missed the measured ones by 13% in the median and were mostly too high, most of all in the magnets Fe and FeSn, at 1.7 and 2.6 times the measured."}, "notes": ["BoltzTraP2 interpolated the bands from 690 irreducible k-points. The sums over the Fermi surface are at 300 K, without spin–orbit coupling. The plasma frequency is Drude's, unscreened. All electrons are taken to have one mean free path λ, which isn't calculated. Correlations that make electrons heavier are left out."], "structure": {"cell": {"a": 13.256, "c": 8.141}, "sites": [["Ni", "3a", 0, 0, 0], ["Pd", "9e", 0.5, 0, 0], ["Sb", "18f", 0.0112, 0.1717, 0.8361], ["Sb", "18f", 0.0511, 0.6019, 0.2954]], "relaxed_in": "r²SCAN+rVV10", "starting_structure": "a guess, made by putting other elements into another crystal's structure, and relaxing or resizing it with learned potentials"}, "values": {"plasma_frequency_eV": 3.57, "rms_fermi_velocity_1e5_m_per_s": 4.71, "resistivity_times_mean_free_path_1e-16_ohm_m2": 19.5, "lowest_plasma_frequency_eV": 3.48, "highest_plasma_frequency_eV": 3.62, "resistivity_times_mean_free_path_along_best_axis_1e-16_ohm_m2": 19.2, "resistivity_times_mean_free_path_along_worst_axis_1e-16_ohm_m2": 20.3}, "ground_state": {"method": "r²SCAN+rVV10", "program": "dft", "energy_above_hull_meV_per_atom": 33, "magnetic_order": "none"}, "notes_on_the_results": {"notes": ["The plasma frequency is 3.62 eV in the ab plane and 3.48 along c, with a root mean square of 3.57. On their own k-mesh, these sums have 0.57 states per eV and atom at the Fermi level.", "The resistivity times λ is 19.2 × 10⁻¹⁶ Ω m² in the ab plane and 20.3 along c, with a harmonic mean of 19.5."]}, "run_times": {"this_property": ["r²SCAN+rVV10 single point with band energies, 7 runs (16 atoms, 5×5×5 k-mesh): from 15 s (bands at 40 k-points) to 50 s (bands at 690 k-points) on 16 vCPUs (AMD EPYC), summing to 3.8 min.", "BoltzTraP2, band interpolation and Boltzmann transport, 4 runs (16 atoms, 6 bands): from 4 s (40 irreducible k-points) to 6 s (690 irreducible k-points) on 4 vCPUs (Intel Xeon), summing to 18 s.", "Together these used 61 vCPU-minutes."]}}